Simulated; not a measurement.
{"title": "Diffusion of P through CuAl₂, as an interstitial", "series": ["Light impurities in CuAl₂, between the sites", "P in intermetallic compounds, between the sites"], "method": "Plane-wave PAW DFT in VASP 6.6.1, in a neutral periodic cell of the ideal crystal, of fixed size, with no spin–orbit coupling. The supercells have no spin, though PBEsol tested the guest's main structures for a moment. The learned potentials PET-MAD-S 1.6 and PET-OMat-S 1.0 proposed structures and shaped the optimiser's steps, and give none of the values. r²SCAN relaxed them with quicker settings: a coarse 2×2×2 k-mesh, a smearing of 0.2 eV, a cutoff of 400 eV, and softer PAW datasets, some with fewer semicore shells. Those also gave the guest's force constants, by central differences with the host held still. Its final energies are single points at 500 eV, with the recommended or harder datasets, on a 5×5×5 mesh in the coarse mesh's density (Harris's energy), extrapolated from a smearing of 0.1 eV to none. For those each structure was given any symmetry that it had within 0.1 Å, and stretched to those datasets' lattice, which was relaxed at 800 eV. r²SCAN+rVV10, PBEsol and RPBE gave single points at those structures on the coarse mesh, stretched to each one's own lattice (for r²SCAN+rVV10 only to first order, by the pressure), and take r²SCAN's correction for the mesh and its force constants. Each relaxed its own gases and elements.", "search": "Between them the potentials found 17 forms and tried 79 paths. r²SCAN's runs on those that could matter numbered 38 for single points, 4 for relaxations and 6 for searches for saddles. Each new saddle that converged was followed down to its ends. Twenty random cases were searched again, harder and from another seed but with the same potentials. They gave no path that was over 0.02 eV (1%) lower. The guest may push out a host atom that stays near, but the crystal has no other defect. In a real film, grain boundaries are often much faster than the lattice.", "definitions": "A migration barrier is the highest saddle of the lowest path found on which the guest can travel without end in those directions, over its lowest form. Directions are on the conventional cell's three axes. The diffusivity is a lone interstitial's, from harmonic transition-state theory for each hop found, summed over the crystal's network of them. It counts only the guest's own vibrations, and leaves out the host's, tunnelling, recrossing, expansion, melting and changes of phase. The theory fails where a barrier is under a few kT, and an error of 0.1 eV is 0.75 decades at 400 °C. The activation energy and D₀ are those of the tangent to ln D against 1/kT. The permeability is the interstitials' steady flux times a film's thickness, with 1 bar of each named gas on one side and no guest on the other. It assumes a dilute solution, surfaces in equilibrium with the gases, and that no compound of the guest forms, so under a reactive gas it's only a coefficient, to be scaled down to the guest's real activity. A relaxation volume is the defect's swelling of the crystal at a fixed shape: the rise in the cell's pressure times its volume, over the bulk modulus for an even scaling of the perfect crystal. A free crystal's can differ much where the crystal is anisotropic or its atoms shift under pressure, and a small one even in sign. The strain energy is roughly what the even swelling would release, and hasn't been taken off.", "known_errors": "We found no sound measurement for this sort of guest and host, so these values are unchecked. In tests, a still finer mesh moved barriers by up to 0.04 eV (3%) in eight cases, harder datasets at 600 eV by up to 0.01 eV (1%) in six, and a self-consistent density by as much in five. The fine mesh's own correction can be 0.2 eV (about 10%), so the path that the coarse one chose may not be quite the lowest. The cell's size wasn't tested. Relaxation volumes come from the coarse mesh, and were up to 12% off for five interstitials, and probably about 20% for copper's vacancy, though one doubtful test gave 50%. A hop that seemed to lie well under the highest had only one single point, which can miss its top.", "host": {"name": "CuAl₂", "structure": "the θ phase", "space_group": "I4/mcm (140)", "r²SCAN lattice constants, Å": [5.994, 5.994, 4.793], "r²SCAN bulk modulus, under a uniform stretch with no relaxation, GPa": 113, "supercell": "96 sites, about 12 Å or more from their images", "formation energy, eV per atom": {"r²SCAN": -0.16, "r²SCAN+rVV10": -0.15, "PBEsol": -0.17, "RPBE": -0.15}, "r²SCAN mean Bader charges, e": {"Cu": -2.06, "Al": 1.03}}, "traps": "In r²SCAN, the Al vacancy binds this guest by 1.87 eV. In r²SCAN, the Cu vacancy binds this guest by 1.21 eV. With vacancies in equilibrium, r²SCAN has at most about 10^-4 of the guests as interstitials at 400 °C. So a measured diffusivity would be that much lower, unless the guest moves faster with vacancies, which wasn't calculated. Such traps lower the effective diffusivity, but not the steady permeation by interstitials.", "values": {"migration barrier along [0 0 1], eV": {"static": {"r²SCAN": 0.5, "r²SCAN+rVV10": 0.49, "PBEsol": 0.38, "RPBE": 0.38}, "with zero-point energies": {"r²SCAN": 0.48, "r²SCAN+rVV10": 0.47, "PBEsol": 0.36, "RPBE": 0.36}}, "migration barrier in all three dimensions, eV": {"static": {"r²SCAN": 1.56, "r²SCAN+rVV10": 1.56, "PBEsol": 1.29, "RPBE": 1.28}, "with zero-point energies": {"r²SCAN": 1.54, "r²SCAN+rVV10": 1.54, "PBEsol": 1.28, "RPBE": 1.26}}, "agreement": "r²SCAN, r²SCAN+rVV10, PBEsol and RPBE put the lowest static barrier from 0.38 to 0.50 eV, a spread of 24% of r²SCAN's value.", "diffusivity in the fastest direction": {"direction, in r²SCAN at 400 °C": "along [0 0 1]", "log₁₀ D, with D in m²/s": {"100 °C": {"r²SCAN": -12.8, "r²SCAN+rVV10": -12.8, "PBEsol": -11.6, "RPBE": -11.4}, "400 °C": {"r²SCAN": -10.1, "r²SCAN+rVV10": -10.1, "PBEsol": -9.5, "RPBE": -9.3}, "800 °C": {"r²SCAN": -8.8, "r²SCAN+rVV10": -8.8, "PBEsol": -8.5, "RPBE": -8.4}}, "activation energy at 400 °C, eV": {"r²SCAN": 0.45, "r²SCAN+rVV10": 0.44, "PBEsol": 0.36, "RPBE": 0.34}, "log₁₀ D₀ at 400 °C, with D₀ in m²/s": {"r²SCAN": -6.7, "r²SCAN+rVV10": -6.7, "PBEsol": -6.8, "RPBE": -6.8}}, "diffusivity in the slowest direction": {"direction, in r²SCAN at 400 °C": "within the (0 0 1) plane", "log₁₀ D, with D in m²/s": {"100 °C": {"r²SCAN": -26.3, "r²SCAN+rVV10": -26.3, "PBEsol": -23.5, "RPBE": -22.8}, "400 °C": {"r²SCAN": -17.2, "r²SCAN+rVV10": -17.2, "PBEsol": -15.7, "RPBE": -15.2}, "800 °C": {"r²SCAN": -12.9, "r²SCAN+rVV10": -13.0, "PBEsol": -12.0, "RPBE": -11.8}}, "activation energy at 400 °C, eV": {"r²SCAN": 1.51, "r²SCAN+rVV10": 1.51, "PBEsol": 1.3, "RPBE": 1.25}, "log₁₀ D₀ at 400 °C, with D₀ in m²/s": {"r²SCAN": -5.8, "r²SCAN+rVV10": -5.9, "PBEsol": -5.9, "RPBE": -5.9}}, "log₁₀ of the permeability in the fastest direction, in atoms m⁻¹ s⁻¹": {"under P₂": {"100 °C": {"r²SCAN": 9.0, "r²SCAN+rVV10": 10.9, "PBEsol": 13.1, "RPBE": 9.9}, "400 °C": {"r²SCAN": 12.9, "r²SCAN+rVV10": 14.0, "PBEsol": 15.2, "RPBE": 13.4}, "800 °C": {"r²SCAN": 14.8, "r²SCAN+rVV10": 15.4, "PBEsol": 16.2, "RPBE": 15.0}}, "under PH₃ and H₂": {"100 °C": {"r²SCAN": 2.7, "r²SCAN+rVV10": 4.6, "PBEsol": 5.4, "RPBE": 5.7}, "400 °C": {"r²SCAN": 11.8, "r²SCAN+rVV10": 12.9, "PBEsol": 13.3, "RPBE": 13.5}, "800 °C": {"r²SCAN": 16.2, "r²SCAN+rVV10": 16.9, "PBEsol": 17.1, "RPBE": 17.2}}}}, "the lowest form, in r²SCAN": {"form": "The guest lies 1.81 Å from the nearest site, which is one of Al.", "guest's nearest atoms' distances, Å": {"Al": [2.29, 2.29, 2.29, 2.29]}, "guest's Bader charge, e": -2.09, "guest's Bader volume, Å³": 23.9, "quanta of the guest's vibrations, meV": [36, 36, 46], "relaxation volume, Å³": 23.8, "strain energy of the fixed cell, eV": 0.14, "atoms around the guest (x y z from it, Å)": "Al 1.28 -1.28 1.39; Al -1.28 1.28 1.39; Al -1.28 -1.28 -1.39; Al 1.28 1.28 -1.39; Cu 3.04 0.00 0.00; Cu -3.04 0.00 0.00; Cu 0.00 3.04 0.00; Cu 0.00 -3.04 0.00; Al 2.12 2.12 1.27; Al -2.12 -2.12 1.27; Al 2.12 -2.12 -1.27; Al -2.12 2.12 -1.27"}, "the highest saddle for travel along [0 0 1], in r²SCAN": {"on a hop in which": "the guest moves 2.07 Å", "form": "The guest lies 1.66 Å from the nearest site, which is one of Al.", "guest's nearest atoms' distances, Å": {"Al": [2.3, 2.34, 2.34, 2.59, 2.59], "Cu": [2.62, 2.62, 2.62, 2.62]}, "guest's Bader charge, e": -2.08, "guest's Bader volume, Å³": 22.8, "quanta of the guest's vibrations across the path, meV": [36, 42], "relaxation volume, Å³": 23.2, "strain energy of the fixed cell, eV": 0.14, "atoms around the guest (x y z from it, Å)": "Al -1.63 1.63 0.00; Al -0.42 -2.30 0.00; Al 2.30 0.42 0.00; Al -0.01 0.01 2.59; Al -0.01 0.01 -2.59; Cu -2.15 -0.85 -1.22; Cu 0.85 2.15 -1.22; Cu -2.15 -0.85 1.22; Cu 0.85 2.15 1.22"}, "the highest saddle for travel in all three dimensions, in r²SCAN": {"on a hop in which": "the guest moves 2.99 Å", "form": "The guest lies 0.78 Å from the nearest site, which is one of Al. Sites with no atom of their own within 0.7 Å: Al (0.8 Å from the guest), Al (3.0 Å from the guest). An atom of Al (2.2 Å from the guest) lies off the sites, or shares one. An atom of Al (3.8 Å from the guest) lies off the sites, or shares one.", "guest's nearest atoms' distances, Å": {"Cu": [2.2, 2.47, 2.58], "Al": [2.23, 2.41, 2.62]}, "guest's Bader charge, e": -1.6, "guest's Bader volume, Å³": 21.0, "quanta of the guest's vibrations across the path, meV": [28, 52], "relaxation volume, Å³": 24.9, "strain energy of the fixed cell, eV": 0.16, "atoms around the guest (x y z from it, Å)": "Cu 1.01 1.85 -0.64; Al 0.15 -1.98 1.01; Al -1.27 0.70 -1.92; Cu 0.84 1.54 1.74; Cu -2.07 -1.44 -0.53; Al 1.85 -0.41 -1.81; Al -1.22 2.58 0.58; Al -0.11 -2.35 -1.91; Al 3.01 0.68 0.62; Al -3.09 0.61 0.67; Cu -2.18 -1.54 1.88; Al -1.22 0.58 2.99"}, "path": {"about": "These hops can be repeated without end, with any steps between forms that differ by under 0.35 Å, which are taken to have no barrier and aren't listed. Energies here are r²SCAN's with the quicker settings, which can be 0.1 eV or more off, over form A, which is the lowest. A form with no energy wasn't fully relaxed in DFT, and its shape may be a learned potential's.", "forms": {"A": {"energy, eV": 0.0, "form": "The guest lies 1.81 Å from the nearest site, which is one of Al.", "guest's nearest atoms' distances, Å": {"Al": [2.29, 2.29, 2.29, 2.29]}}, "B": {"energy, eV": 0.06, "form": "The guest lies 1.54 Å from the nearest site, which is one of Al. Site with no atom of its own within 0.7 Å: Al (1.5 Å from the guest). An atom of Al (2.2 Å from the guest) lies off the sites, or shares one.", "guest's nearest atoms' distances, Å": {"Al": [2.23, 2.31, 2.31, 2.52, 2.66], "Cu": [2.54, 2.54]}}}, "hops": [{"from": "A", "to": "B", "top, eV": null, "note": "No saddle was shown to join these forms. The path is a learned potential's or a straight one, which DFT checked only by single points."}, {"from": "B", "to": "B", "in which": "the guest moves 2.07 Å", "top, eV": 0.47}, {"from": "B", "to": "A", "top, eV": null, "note": "No saddle was shown to join these forms. The path is a learned potential's or a straight one, which DFT checked only by single points."}]}, "run_times": ["a perfect crystal, relaxed in r²SCAN in VASP, 4 runs (1 to 6 atoms): 50 to 1,471 s each on 32 vCPUs (AMD EPYC, Intel Xeon).", "a perfect crystal, relaxed in PBEsol in VASP, 3 runs (1 to 6 atoms): 27 to 657 s each on 32 vCPUs (AMD EPYC).", "a perfect crystal, relaxed in RPBE in VASP, 3 runs (1 to 6 atoms): 27 to 984 s each on 32 vCPUs (AMD EPYC, Intel Xeon).", "a perfect crystal, relaxed in r²SCAN+rVV10 in VASP, 3 runs (1 to 6 atoms): 52 to 1,586 s each on 32 vCPUs (AMD EPYC, Intel Xeon).", "a reference gas, relaxed in r²SCAN in VASP, with its vibrations, 3 runs (2 to 4 atoms): 186 to 377 s each on 16 vCPUs (AMD EPYC).", "a reference gas, relaxed in PBEsol in VASP, with its vibrations, 3 runs (2 to 4 atoms): 65 to 195 s each on 16 vCPUs (AMD EPYC, Intel Xeon).", "a reference gas, relaxed in RPBE in VASP, with its vibrations, 3 runs (2 to 4 atoms): 90 to 153 s each on 16 vCPUs (AMD EPYC).", "a reference gas, relaxed in r²SCAN+rVV10 in VASP, with its vibrations, 3 runs (2 to 4 atoms): 446 to 859 s each on 16 vCPUs (AMD EPYC).", "single points in r²SCAN and r²SCAN+rVV10 in VASP, with Bader charges by critic2, and r²SCAN's levels on the fine mesh, 7 runs (96 to 97 atoms): 1,627 to 4,946 s each on 32 vCPUs (AMD EPYC).", "a PBEsol single point in VASP, on the coarse mesh, 7 runs (96 to 97 atoms): 329 to 617 s each on 16 vCPUs (AMD EPYC, Intel Xeon).", "a RPBE single point in VASP, on the coarse mesh, 7 runs (96 to 97 atoms): 422 to 801 s each on 16 vCPUs (AMD EPYC, Intel Xeon).", "a search for forms and paths with the learned potential PET-MAD-S 1.6, which only proposes structures (97 atoms): 1,055 s on 8 vCPUs (Intel Xeon).", "a search for forms and paths with the learned potential PET-OMat-S 1.0, which only proposes structures (97 atoms): 645 s on 8 vCPUs (AMD EPYC).", "the choice of the next runs, with any further paths from the learned potential PET-MAD-S 1.6, 8 runs: 2 to 213 s each on 4 vCPUs (AMD EPYC, Intel Xeon).", "a r²SCAN single point in VASP, to screen a proposed structure, 38 runs (97 atoms): 288 to 1,178 s each on 16 vCPUs (AMD EPYC, Intel Xeon).", "a r²SCAN relaxation in VASP, with the guest's force constants, 4 runs (97 atoms): 900 to 7,212 s each on 32 vCPUs (AMD EPYC, Intel Xeon).", "a r²SCAN search for a saddle in VASP, with the guest's force constants and a descent to its ends, 5 runs (97 atoms): 468 to 6,915 s each on 32 vCPUs (AMD EPYC, Intel Xeon).", "a r²SCAN search for a saddle in VASP, from an elastic band, with the guest's force constants and a descent to its ends (97 atoms): 8,432 s on 32 vCPUs (AMD EPYC).", "PBEsol single points in VASP, with and without spin, 2 runs (97 atoms): 935 to 1,051 s each on 16 vCPUs (AMD EPYC)."]}